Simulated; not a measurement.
{"film": "amorphous InGaZnO₄ of low density (5.24 g/cm³)", "defect": "an added H₂ molecule", "series": "H₂ molecules in amorphous InGaZnO₄ of low density (5.24 g/cm³), from site to site", "method": "Plane-wave PAW DFT in our DFT code, at the one k-point (¼, ¼, ¼) and at the film's own fixed lattice. r²SCAN found the structures, with the middle of a smooth cutoff at 330 eV in the searches and then at 540 eV. HSE06, DD-PBE0 and HISS are single points at those structures, at 510 eV. DD-PBE0 has 1/ε∞ = 0.307 of exact exchange, by the film's calculated ε∞, and HISS is a double range-separated hybrid. An even number of electrons was relaxed without spin, and then tested for a lower magnetic state in r²SCAN, but in the hybrids only at saddles with a narrow gap. \"HSE06, relaxed\" is no single point, but has each structure converged again in HSE06. At each charge DFT relaxed starting structures about the site, and for a full shell that stayed there a learned potential proposed more. The lowest form at the site was taken, which needn't be the lowest in the cell. Where hops were searched, it then settled, step by step, into any lower minimum that it reaches with its electrons kept, either over less than 0.2 eV or, if that minimum is no hop away, by a way no higher than its lowest hop. Values are for the settled form unless they say otherwise. Only intact H₂ was searched, and a split pair may lie lower. Its turning is treated as a harmonic vibration, which is crude in a wide void. A hop moves an O or H by over 1.5 Å to another site, or changes what an H is bonded to. It keeps any trapped electrons at every minimum and saddle on its way, and in r²SCAN has a barrier back of at least 0.15 eV. Its barrier is r²SCAN's highest saddle over the start, with no zero-point energy or correction for images. Where it has several, those within 0.1 eV of that one were tested too, and some lower ones, as where its prefactor is large. Its rate adds the waiting time over any of them that lengthens the wait by a quarter or more in some method. An untested one may still be the slowest. A rate is along that one way, and counts no time in any minimum but the start. A hop's end may fall further. A single hop may be undone, so these aren't the activation energies of diffusion. Climbing-image nudged elastic bands (NEBs) ran towards the likeliest neighbouring minima. A saddle was sought at each hump, and any that converged was relaxed down both sides, until saddles, or NEBs with no hump, joined the two ends, or a few rounds had run. The lowest hops found are given, with each sort of end in turn. Rates are from harmonic transition-state theory with quantum modes and no thermal expansion, times Skodje and Truhlar's tunnelling factor for a parabolic barrier. A prefactor is one saddle's rate divided by exp(−barrier/kT), so it includes the zero-point energy, which the barrier leaves out. Every method's rate has r²SCAN's prefactor, in which any other mode within 15 cm⁻¹ of zero counts as 15. The modes are the whole cell's, at the lower cutoff. Structures and charges are r²SCAN's. In, Ga and Zn count as bonded to O within 2.65, 2.35 and 2.5 Å, and to H within 2.45, 2.2 and 2.25. A bond to O is broken or made if it passes that by 0.15 Å on both sides. Coordinates are in Å from the O, the vacant site, the H or the middle of two H.", "film's_making": "The film is modelled by 8 cubic, periodic and stoichiometric cells of 168 atoms, with no surface and no hydrogen of their own. A learned potential cooled each from a melt, at 10 K/ps from 1,900 to 700 K, in a swollen box that it then released, which left it less dense, with wider voids. r²SCAN relaxed the cells to zero pressure, though a cube keeps a shear stress of about 1 GPa, and aged them: it put a vacancy (neutral, and +2) or a proton at each O, or a hydride beside each metal atom, relaxed, undid that and relaxed again, and kept any form that was over 0.04 eV lower with no O–O or metal–metal bond. A wider search can still find lower ones. A sputtered or ALD film isn't made so, and its structure may differ.", "known_errors": "At 34 sites r²SCAN's search was repeated with twice the effort and another seed. Of their 50 lowest barriers, 37 stayed within 0.05 eV. The rest moved by a median of 24%, and three several-fold, mostly as the defect began in another form. At the full cutoff and with opposite finite differences, 12 hops' r²SCAN prefactors moved by 0.08 of a decade (root mean square; 20%), but the harmonic approximation itself wasn't tested. Converged again in cells eight times as large, in r²SCAN at the lower cutoff, 61 barriers moved by 0.10 eV (root mean square; 12% of their mean), and most where the defect rearranges the film widely. Nine more had saddles whose filled level lay over r²SCAN's conduction edge or within 0.3 eV of it, and at least four of those ionised. Even with their electrons kept at the defect, the nine fell by 25% on average (17% in HSE06 at those structures), and two by over 75%. At the same structures, 31 r²SCAN barriers differed in VASP by 0.05 eV (root mean square; 6%). Against the RPA at the same structures, 36 barriers of defects with H were on average 12% lower in r²SCAN, and 7 to 8% in HSE06 and DD-PBE0, while HISS's scattered by 12%. For 24 of bare vacancies, the root mean square difference was 5% in HSE06 and DD-PBE0, 10% in r²SCAN and 14% in HISS.", "lab_check": "We found no measured barrier or rate that is known to be this defect's, so these values are unchecked. Models of films' anneals and transistors' drift that were built on like calculations have missed their tests against measurements.", "cell": {"atoms": "In24 Ga24 Zn24 O96", "side_Å": 13.47, "film's_density_g/cm³": 5.24}, "site": "cell 3, site 123, an O that was chosen beside its cell's widest void", "charges": [{"charge": "0", "start": {"hydrogen_is": "H₂", "hydrogen": [{"nearest_O_Å": 2.674, "other_H_Å": 0.748, "Bader_charge_e": 0.01}, {"nearest_O_Å": 2.724, "other_H_Å": 0.748, "Bader_charge_e": -0.03}]}, "search": "132 relaxations at neighbouring places, 130 NEBs and 113 saddles", "ionising": "It can give electrons to the conduction band, as it becomes two hydroxyls. In r²SCAN the lowest such way found has its top 2.34 eV over the start. That is only an upper bound, and has no rate, since the band lies well over its true edge at this k-point.", "hops": [{"hop": "H₂ moves to another place", "saddles_on_the_way": 2, "at_the_highest": "a rearrangement on the way", "H_moves_Å": [3.24, 2.92], "film's_change": {"furthest_move": "O by 0.82 Å", "move_over_0.5_Å": "2 O", "bonds_broken": "1 In–O", "bonds_made": "1 In–O"}, "saddle": {"its_unstable_mode_moves_most": "O", "hydrogen": [{"nearest_O_Å": 2.668, "other_H_Å": 0.749, "Bader_charge_e": 0.0}, {"nearest_O_Å": 2.812, "other_H_Å": 0.749, "Bader_charge_e": 0.01}], "moving_O's_metals": "In at 1.99 Å (5 O), In at 2.01 Å (5 O)", "atoms_within_3.5_Å_of_the_moving_O_xyz": "O 0.00 0.00 0.00; In -0.26 0.15 -1.97; In 1.42 0.24 1.41; In 1.60 -2.23 -1.12; O 2.68 -1.25 0.40; O 2.15 -0.33 -2.11; O 0.91 -1.42 2.62; O -0.01 -1.93 -2.49; O -0.42 2.62 1.72; H -1.72 -2.68 -0.39; O -2.30 -0.23 -2.26"}, "end": {"hydrogen_is": "H₂", "hydrogen": [{"nearest_O_Å": 2.646, "other_H_Å": 0.75, "Bader_charge_e": 0.01}, {"nearest_O_Å": 2.72, "other_H_Å": 0.75, "Bader_charge_e": -0.01}]}, "end_over_the_start_eV": {"r²SCAN": 0.04, "HSE06": -0.01, "DD-PBE0": -0.03, "HISS": -0.09, "HSE06, relaxed": 0.02}, "barrier_eV": {"r²SCAN": 0.67, "HSE06": 0.61, "DD-PBE0": 0.59, "HISS": 0.56, "HSE06, relaxed": 0.64}, "barrier's_range_across_methods": {"eV": 0.11, "percent_of_their_mean": 18}, "notes": ["It has no rates, as the start or the saddle has another imaginary mode, or the saddle none."]}, {"hop": "from H₂ to one H on metal and a hydroxyl", "saddles_on_the_way": 1, "H_moves_Å": [1.45, 1.62], "film's_change": {"furthest_move": "Zn by 1.16 Å", "move_over_0.5_Å": "1 Zn", "bonds_broken": "1 Zn–O", "bonds_made": "1 Zn–O"}, "saddle": {"its_unstable_mode_moves_most": "H", "hydrogen": [{"nearest_O_Å": 1.328, "next_O_Å": 2.69, "between_those_O_Å": 3.06, "nearest_O's_metals": "Zn at 1.96 Å (4 O), Zn at 1.99 Å (4 O), In at 2.11 Å (5 O)", "other_H_Å": 0.958, "Bader_charge_e": 0.38}, {"nearest_O_Å": 2.279, "its_metals": "Zn at 1.86 Å (3 O)", "other_H_Å": 0.958, "Bader_charge_e": -0.38}], "atoms_within_3.5_Å_of_the_moving_H_xyz": "H 0.00 0.00 0.00; H 0.07 -0.61 -0.73; O 0.03 0.71 1.12; Zn 1.59 -0.32 1.81; Zn 1.42 -1.89 -0.74; Zn -1.58 0.27 2.13; O 2.60 -0.69 0.21; O -2.03 -1.58 1.26; In 0.33 2.80 1.09; Ga -0.70 -2.81 1.33; In 2.89 1.19 -0.89; O 0.61 -2.03 2.56; O 1.50 1.94 -2.30; O 0.35 -3.39 -0.02; O -3.13 0.89 1.14", "imaginary_wavenumber_cm⁻¹": 826}, "end": {"hydrogen_is": "one H on metal and a hydroxyl", "hydrogen": [{"nearest_O_Å": 0.972, "next_O_Å": 2.79, "between_those_O_Å": 3.02, "nearest_O's_metals": "Zn at 2.04 Å (4 O), Zn at 2.11 Å (4 O), In at 2.18 Å (5 O)", "other_H_Å": 2.431, "Bader_charge_e": 0.59}, {"nearest_O_Å": 2.923, "its_metals": "Zn at 1.59 Å (3 O)", "other_H_Å": 2.431, "Bader_charge_e": -0.43}]}, "end_over_the_start_eV": {"r²SCAN": 0.24, "HSE06": 0.22, "DD-PBE0": 0.24, "HISS": 0.33}, "barrier_eV": {"r²SCAN": 0.75, "HSE06": 0.77, "DD-PBE0": 0.81, "HISS": 0.93, "HSE06, relaxed": 0.8}, "barrier's_range_across_methods": {"eV": 0.18, "percent_of_their_mean": 22}, "zero-point_change_eV": -0.01, "rates": {"100 °C": {"prefactor_THz": 0.92, "log10_of_the_rate_per_second": {"r²SCAN": 1.8, "HSE06": 1.5, "DD-PBE0": 1.0, "HISS": -0.6, "HSE06, relaxed": 1.1}, "range_in_decades": 2.4, "H's_rate_over_D's": 2.7}, "250 °C": {"prefactor_THz": 0.4, "log10_of_the_rate_per_second": {"r²SCAN": 4.4, "HSE06": 4.1, "DD-PBE0": 3.8, "HISS": 2.6, "HSE06, relaxed": 3.9}, "range_in_decades": 1.7, "H's_rate_over_D's": 2.3}, "400 °C": {"prefactor_THz": 0.24, "log10_of_the_rate_per_second": {"r²SCAN": 5.8, "HSE06": 5.6, "DD-PBE0": 5.3, "HISS": 4.4, "HSE06, relaxed": 5.4}, "range_in_decades": 1.4, "H's_rate_over_D's": 2.1}}, "notes": ["At the end, relaxing in HSE06 led to another structure, with a move of 1.3 Å, so that has no value."]}, {"hop": "from H₂ to one H on metal and a hydroxyl", "saddles_on_the_way": 2, "H_moves_Å": [3.77, 3.79], "film's_change": {"furthest_move": "Zn by 0.96 Å", "move_over_0.5_Å": "2 Zn", "bonds_made": "1 Zn–O"}, "saddle": {"its_unstable_mode_moves_most": "H", "hydrogen": [{"nearest_O_Å": 2.26, "its_metals": "Zn at 1.74 Å (4 O)", "other_H_Å": 0.956, "Bader_charge_e": -0.34}, {"nearest_O_Å": 1.327, "next_O_Å": 3.04, "between_those_O_Å": 3.22, "nearest_O's_metals": "Ga at 1.83 Å (4 O), In at 2.15 Å (6 O), Zn at 2.36 Å (4 O)", "its_metals": "Zn at 1.84 Å (4 O)", "other_H_Å": 0.956, "Bader_charge_e": 0.37}], "atoms_within_3.5_Å_of_the_moving_H_xyz": "H 0.00 0.00 0.00; H 0.89 -0.15 0.31; O -1.07 0.48 -0.63; Zn 1.21 1.00 -0.96; Ga -2.17 1.53 0.40; O 1.38 0.21 -2.70; In -2.54 -0.36 -1.94; O 1.16 2.88 -0.85; O -2.26 1.17 2.20", "imaginary_wavenumber_cm⁻¹": 892}, "end": {"hydrogen_is": "one H on metal and a hydroxyl", "hydrogen": [{"nearest_O_Å": 2.863, "its_metals": "Zn at 1.66 Å (4 O), Zn at 1.96 Å (3 O)", "other_H_Å": 2.485, "Bader_charge_e": -0.45}, {"nearest_O_Å": 0.969, "next_O_Å": 2.58, "between_those_O_Å": 2.99, "nearest_O's_metals": "Ga at 1.91 Å (4 O), In at 2.31 Å (6 O), Zn at 2.38 Å (4 O)", "other_H_Å": 2.485, "Bader_charge_e": 0.6}]}, "end_over_the_start_eV": {"r²SCAN": 0.31, "HSE06": 0.26, "DD-PBE0": 0.3, "HISS": 0.41}, "barrier_eV": {"r²SCAN": 0.75, "HSE06": 0.76, "DD-PBE0": 0.79, "HISS": 0.88, "HSE06, relaxed": 0.76}, "barrier's_range_across_methods": {"eV": 0.13, "percent_of_their_mean": 16}, "zero-point_change_eV": 0.01, "rates": {"100 °C": {"prefactor_THz": 0.65, "log10_of_the_rate_per_second": {"r²SCAN": 1.7, "HSE06": 1.5, "DD-PBE0": 1.2, "HISS": -0.1, "HSE06, relaxed": 1.5}, "range_in_decades": 1.8, "H's_rate_over_D's": 2.4}, "250 °C": {"prefactor_THz": 0.33, "log10_of_the_rate_per_second": {"r²SCAN": 4.3, "HSE06": 4.2, "DD-PBE0": 3.9, "HISS": 3.0, "HSE06, relaxed": 4.2}, "range_in_decades": 1.3, "H's_rate_over_D's": 2.2}, "400 °C": {"prefactor_THz": 0.22, "log10_of_the_rate_per_second": {"r²SCAN": 5.7, "HSE06": 5.6, "DD-PBE0": 5.4, "HISS": 4.8, "HSE06, relaxed": 5.7}, "range_in_decades": 1.0, "H's_rate_over_D's": 2.0}}, "notes": ["At the end, relaxing in HSE06 led to another structure, with a move of 0.8 Å, so that has no value."]}], "notes": ["It also shifts to and from a neighbouring place, over less than 0.2 eV and with too low a barrier back to count as a hop."]}], "note_on_the_runs": "A run of rough relaxations has up to four, with the time of all and the steps of the longest.", "run_times": ["rough r²SCAN relaxations of a search, in our DFT code, 36 runs (170 atoms): 89 to 918 s each on 8 vCPUs (AMD EPYC, Intel Xeon).", "rough r²SCAN bands, with their saddles and descents, in our DFT code, 130 runs (170 atoms): 144 to 3,411 s each on 8 vCPUs (AMD EPYC, Intel Xeon).", "r²SCAN saddle search and single point, in our DFT code, 4 runs (170 atoms): 228 to 402 s each on 8 vCPUs (AMD EPYC).", "single points in HSE06, DD-PBE0, HISS, with the search for lower states, in our DFT code, 6 runs (170 atoms): 39 to 45 s each on one H200.", "HSE06 saddle search and single point, in our DFT code, 3 runs (170 atoms): 29 to 70 s each on one H200.", "r²SCAN relaxation and single point, in our DFT code, 3 runs (170 atoms): 171 to 195 s each on 8 vCPUs (AMD EPYC).", "HSE06 relaxation and single point, in our DFT code, 3 runs (170 atoms): 23 to 28 s each on one H200.", "the whole cell's rough r²SCAN force constants, by finite differences, in our DFT code, 4 runs (170 atoms): 166 to 168 s each on one H200."]}